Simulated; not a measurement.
{"formula": "RhSF", "space_group": "P3m1", "property": "infrared spectrum", "method": {"name": "r²SCAN+rVV10, from the harmonic vibrations at Γ and the Born charges, with the response to a field in r²SCAN", "program": "dft", "known_error": "In our tests of r²SCAN on 200 measured infrared and Raman lines of 41 crystals, half of the frequencies were within 1.6% and nine in ten within 7%, soft ones worst, but no intensity was compared with a measurement."}, "notes": ["By symmetry, the optical modes are 2A1 + 2E, seen in both Raman and infrared spectra.", "Only a few kinds of bond are examined in naming a mode's motion, so it may also stretch others.", "The lines are at their harmonic, transverse frequencies. Stability away from Γ wasn't calculated. Intensities are areas, averaged over directions and for a mole of the formula as it's written. A relative one has the largest as 100. Brackets give the direction of the field that is absorbed. Only the main shares of the kinetic energy are given.", "The remaining notes are on the crystal's structure and ground state.", "In our tests on compounds of Rh, Ir, Pd, Pt or Au with oxygen or a halogen, the gap in r²SCAN+rVV10 was typically 30 to 50% narrower than HSE06's, which may itself be too wide."], "values": {"infrared_active_lines": 4, "strongest_line_cm-1": 254, "its_intensity_km_per_mol": 701, "total_intensity_km_per_mol": 838, "highest_polar_longitudinal_frequency_cm-1": 472, "lines": [{"frequency_cm-1": 254, "symmetry": "E (⊥ c)", "relative_intensity": 100, "raman_active": true, "kinetic_energy": "F 85%", "motion": "stretches Rh–F"}, {"frequency_cm-1": 330, "symmetry": "A1 (∥ c)", "relative_intensity": 13, "raman_active": true, "kinetic_energy": "F 85%", "motion": "stretches Rh–F"}, {"frequency_cm-1": 394, "symmetry": "E (⊥ c)", "relative_intensity": 6, "raman_active": true, "kinetic_energy": "S 70%, Rh 28%", "motion": "stretches Rh–S"}, {"frequency_cm-1": 472, "symmetry": "A1 (∥ c)", "relative_intensity": 0, "raman_active": true, "kinetic_energy": "S 70%, Rh 28%", "motion": "stretches Rh–S"}]}, "structure": {"cell": {"a": 3.276, "c": 4.817}, "sites": [["Rh", "1a", 0, 0, 0], ["S", "1b", "1/3", "2/3", 0.2467], ["F", "1c", "2/3", "1/3", 0.7524]], "relaxed_in": "r²SCAN+rVV10", "starting_structure": "a guess, made by putting other elements into another crystal's structure, and relaxing or resizing it with learned potentials"}, "ground_state": {"method": "r²SCAN+rVV10", "program": "dft", "energy_above_hull_meV_per_atom": 0, "magnetic_order": "none"}, "notes_on_the_results": {"notes": ["The Born charges, as means over directions and each element's atoms, are 0.62 for Rh, 1.35 for S and −1.96 for F. A line's dipole needn't follow from the mean Born charges, since their principal values run from 0.56 to 1.74 for S and from −2.32 to −1.25 for F."]}, "run_times": {"this_property": ["r²SCAN+rVV10 finite-difference Γ-point phonons with their ground state (3 atoms, 384 k-points): 20 s on 4 vCPUs (AMD EPYC).", "r²SCAN DFPT permittivity and Born charges with their ground state (3 atoms, 384 k-points, further k-points of its own for the field's response): 7 s on 4 vCPUs (AMD EPYC).", "Together these used 1.8 vCPU-minutes."]}}